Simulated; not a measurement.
{"property": "local vibrational modes of a defect", "host": "wurtzite GaN", "formula": "GaN", "defect": "As on a site of N paired with B on a site of Ga", "symbol": "As_N–B_Ga", "charge": "+4", "space_group_of_the_host": "P6_3mc", "series": ["Local modes of B on a site of Ga paired with another defect, in wurtzite GaN", "Local modes of As_N–B_Ga in wurtzite GaN, by charge", "Local modes of As_N–B_Ga(+4) across hosts"], "method": "Every value is calculated by DFT, and not measured, in the plane-wave PAW program VASP 6.6.1, and is in the meta-GGA r²SCAN unless it's under another method's name. The cell has 72 sites, on the lattice of r²SCAN in our DFT code, with one mean-value k-point, a cutoff of 500 eV and the PAW files As_GW, B_GW, Ga_d_GW and N_GW_new. Its charge has a uniform background, and its forces no correction for that. Each run began with a rough one in PBEsol, from neutral atoms, whose mismatch in charge can set off a BRMIX warning there. The form and spin that it starts from were the lowest at this charge in HSE06, in a search of many sites, shapes and spins in our DFT code, on an earlier build, in which this charge is stable for some Fermi levels. That leaves out states whose carrier spreads into the host's bands. Such a search misses a lower form in about 4% of cases. r²SCAN relaxed that start, and moved the light atom (B#1) by ±0.02 Å along three axes. The other force constants began as the perfect supercell's in r²SCAN, with guessed springs for new bonds. Those that a local mode needs were then calculated, by further moves along it, until at least 95% of it lay along calculated moves. That analysis is by our own code. To compare methods, the screened hybrid HSE06 and the GGAs PBEsol and RPBE were each set to relax the defect in that cell, and to move it there along the highest of those modes, up to three (only the highest of a degenerate set), allowing for a small change in their shape. All keep that one lattice. Each method's own would change its values. There is no dispersion term, spin–orbit coupling, temperature or zero-point expansion of the lattice.", "lab_check": "For modes of heavier atoms, r²SCAN passed a check against 45 measured lines in semiconductors, with none in an oxide. It found no mode for one. Its harmonic values of the rest were 2.0% off on average and 9% at worst, and its changes between defects in one host were 8% off, with the right sign in 269 of the 270 that were over 3%. HSE06 was about 2% off, and PBEsol and RPBE 3 to 4% too low. Over both H and heavier atoms, 45 isotope shifts were 4.6% off. Most of the measured lines were read in abstracts, reviews and tables, and no mode in a gap of the host's bands was among them.", "known_error": "In 95 defects in oxides, nitrides and other crystals with wide gaps, a cell of about twice this size changed local modes by 0.5% on average and 2.6% at most, but for one that relaxed otherwise. A 2×2×2 k-mesh changed those of about 120 defects by 0.2% on average and 3% at most. Harder PAW files at 950 eV changed 115 defects' modes by 0.5% on average and 7% at most. Moving every atom changed three defects' by at most 0.2%. A mode near a band's edge can count as local in one cell and not in another, and one can be missed if it's weakly localised, above all in a gap, or if it lies mostly on a displaced neighbour. Under 1,000 cm⁻¹ HSE06's values, which come from its forces, are now and then rough. ", "definitions": "A local mode here lies outside the perfect crystal's phonon bands (over 1% above their top, or in a gap and 2.5% clear of them), and has at least 30% of its kinetic energy on the light atoms and their neighbours. The defect's other atoms may have modes of their own, which are given apart, and only where they were calculated and lie over 2% above the bands. The point group is that of the atoms within about 3 Å of the defect, to 0.05 Å. Modes that it makes degenerate are given as one, at their mean, since the cell's shape and its k-points can split them, and can lower the point group too. Wavenumbers are harmonic unless they're called anharmonic, and are for each element's commonest isotope. Whether a mode shows in infrared absorption or Raman scattering isn't calculated. A light atom's force constants and own wavenumbers are with every other atom held, along its three principal axes, and aren't lines of a spectrum. Its quartiles are those of the wavenumbers among which its kinetic energy along that axis is shared once all atoms move. Inside the host's bands these are rough, since they rest mostly on the perfect crystal's force constants, and are no sharp lines. A small v is a vacancy.", "notes": ["In the search this charge was not stable in r²SCAN, so it may not occur in equilibrium.", "The partly guessed force constants suggest a further mode above the host's bands, on the defect's other atoms. It wasn't calculated, and may be false."], "structure_in_r²SCAN": {"shape": "One B lies 0.80 Å from a 4-fold site of Ga, with 2 N at 1.44 to 1.47 Å and 1 As at 1.95 Å. One As lies between the sites, with 2 N at 1.88 to 1.93 Å, 1 B at 1.95 Å and 3 Ga at 2.62 to 2.72 Å. A 4-fold site of N is empty, 2.43 Å from the B and 1.36 Å from the As. Those two atoms are 1.95 Å apart. Of the host's other atoms, these have drawn apart: Ga–N from 1.95 to 2.93 Å.", "point_group": "C1", "atoms_Å": {"B#1": "0.000 0.000 0.000", "N#2": "0.112 1.212 -0.771", "N#3": "0.073 -0.448 1.402", "As#4": "-0.156 -1.494 -1.239", "N#5": "0.020 -0.768 -3.021", "N#6": "1.719 2.136 1.595", "N#7": "-4.680 -1.610 -1.087"}, "largest_force_left_eV/Å": 0.008}, "electrons_in_r²SCAN": {"net_spin_μB": 0, "least_gap_within_one_spin_at_the_k_point_eV": 2.3, "energies_of_other_net_spins_above_it_unrelaxed_eV": {"2 μB": 2.12}}, "top_of_the_host's_phonon_bands_in_r²SCAN": "742 cm⁻¹, from the force constants of a perfect cell of 156 sites. Those lack the long-range field of the longest longitudinal optical waves, which may lie higher, or in a gap. Without that field a gap among the optical bands can also close, and a mode in it then isn't listed.", "local_modes": [{"r²SCAN_wavenumber_cm⁻¹": 1156, "degeneracy": 1, "lies": "56% above the host's phonon bands", "motion": "B#1 moves to and fro between N#2 and N#3, lengthening one distance as it shortens the other: an asymmetric stretch.", "shares_of_its_kinetic_energy": {"B#1": 0.66, "N#2": 0.27, "N#3": 0.07}, "moves_for_a_longest_of_1": {"B#1": "-0.06 -0.75 0.66", "N#2": "0.08 0.48 -0.29", "N#3": "0.00 0.09 -0.27"}, "changes_of_bonds_with_those_moves": {"B#1–N#2": 1.55, "B#1–N#3": -1.13, "B#1–As#4": -0.17}, "direction_of_B#1's_move": "49° from the c axis", "isotopes_in_r²SCAN": [{"change": "¹⁰B in place of ¹¹B at B#1", "wavenumber_cm⁻¹": 1193, "shift_cm⁻¹": 37.3}, {"change": "¹⁵N in place of ¹⁴N at N#2", "wavenumber_cm⁻¹": 1146, "shift_cm⁻¹": -9.9}], "by_method_cm⁻¹": {"r²SCAN": 1156, "HSE06": 1176, "PBEsol": 1159, "RPBE": 1173}, "methods'_range_as_%_of_their_mean": 1.7}, {"r²SCAN_wavenumber_cm⁻¹": 988, "degeneracy": 1, "lies": "33% above the host's phonon bands", "shares_of_its_kinetic_energy": {"B#1": 0.65, "N#3": 0.21, "N#2": 0.1}, "moves_for_a_longest_of_1": {"B#1": "-0.16 -0.61 -0.78", "N#2": "0.08 0.34 -0.03", "N#3": "0.05 -0.02 0.51", "As#4": "0.00 0.04 0.04"}, "changes_of_bonds_with_those_moves": {"B#1–N#2": 0.41, "B#1–N#3": 1.06, "B#1–As#4": -1.03}, "direction_of_B#1's_move": "39° from the c axis", "isotopes_in_r²SCAN": [{"change": "¹⁰B in place of ¹¹B at B#1", "wavenumber_cm⁻¹": 1021, "shift_cm⁻¹": 32.4}, {"change": "¹⁵N in place of ¹⁴N at N#3", "wavenumber_cm⁻¹": 981, "shift_cm⁻¹": -7.0}], "by_method_cm⁻¹": {"r²SCAN": 988, "HSE06": 1009, "PBEsol": 970, "RPBE": 974}, "methods'_range_as_%_of_their_mean": 3.9}, {"r²SCAN_wavenumber_cm⁻¹": 755, "degeneracy": 1, "lies": "2% above the host's phonon bands, but so near them that the longest longitudinal optical waves, which the cell lacks, may reach it", "motion": "It's mostly a motion of other atoms, with under a tenth of its kinetic energy on B#1.", "shares_of_its_kinetic_energy": {"N#3": 0.2, "N#2": 0.17, "B#1": 0.09, "N#6": 0.09, "N#7": 0.08}, "moves_for_a_longest_of_1": {"B#1": "-0.07 0.66 0.39", "N#2": "0.08 0.49 -0.76", "N#3": "0.00 -0.70 0.71", "As#4": "-0.02 -0.06 -0.07", "N#5": "-0.15 -0.06 -0.04", "N#6": "0.48 0.39 0.24", "N#7": "-0.32 -0.44 -0.33"}, "changes_of_bonds_with_those_moves": {"B#1–N#2": 0.48, "B#1–N#3": 0.72, "B#1–As#4": 0.84}, "isotopes_in_r²SCAN": [{"change": "¹⁰B in place of ¹¹B at B#1", "wavenumber_cm⁻¹": 757, "shift_cm⁻¹": 2.3}], "by_method_cm⁻¹": {"r²SCAN": 755, "HSE06": 761, "PBEsol": 729, "RPBE": 737}, "methods'_range_as_%_of_their_mean": 4.2}, {"r²SCAN_wavenumber_cm⁻¹": 404, "degeneracy": 1, "lies": "in the gap between the host's phonon bands, from 342 to 538 cm⁻¹", "shares_of_its_kinetic_energy": {"N#3": 0.47, "B#1": 0.3, "N#2": 0.04}, "moves_for_a_longest_of_1": {"B#1": "0.89 0.04 -0.19", "N#2": "0.17 0.09 -0.23", "N#3": "0.98 0.01 -0.19", "N#5": "0.01 -0.04 -0.09"}, "direction_of_B#1's_move": "78° from the c axis", "isotopes_in_r²SCAN": [{"change": "¹⁰B in place of ¹¹B at B#1", "wavenumber_cm⁻¹": 409, "shift_cm⁻¹": 5.5}, {"change": "¹⁵N in place of ¹⁴N at N#3", "wavenumber_cm⁻¹": 397, "shift_cm⁻¹": -6.7}]}, {"r²SCAN_wavenumber_cm⁻¹": 383, "degeneracy": 1, "lies": "in the gap between the host's phonon bands, from 342 to 538 cm⁻¹", "shares_of_its_kinetic_energy": {"N#3": 0.28, "N#2": 0.24, "B#1": 0.19, "As#4": 0.02}, "moves_for_a_longest_of_1": {"B#1": "0.30 -0.54 0.71", "N#2": "0.06 -0.46 0.79", "N#3": "0.36 -0.52 0.77", "As#4": "0.01 0.02 -0.11", "N#5": "-0.07 0.16 0.19", "N#6": "0.02 0.00 0.05"}, "changes_of_bonds_with_those_moves": {"B#1–As#4": 0.12}, "isotopes_in_r²SCAN": [{"change": "¹⁰B in place of ¹¹B at B#1", "wavenumber_cm⁻¹": 386, "shift_cm⁻¹": 3.4}]}], "modes_above_the_bands_on_the_defect's_other_atoms": [{"r²SCAN_wavenumber_cm⁻¹": 759, "atom_with_the_largest_share": "N (25%), 4.9 Å from the nearest light atom, with Ga at 1.85 Å, Ga at 1.95 Å, Ga at 1.95 Å and Ga at 1.98 Å"}], "light_atoms_in_r²SCAN": [{"atom": "B#1", "neighbours_Å": {"N#2": 1.441, "N#3": 1.474, "As#4": 1.947}, "principal_axes": [{"axis": "-0.05 -0.75 0.66", "force_constant_eV/Å²": 38.1, "own_wavenumber_cm⁻¹": 970, "quartiles_cm⁻¹": [400, 1160, 1160]}, {"axis": "0.13 0.65 0.75", "force_constant_eV/Å²": 31.2, "own_wavenumber_cm⁻¹": 878, "quartiles_cm⁻¹": [750, 990, 990]}, {"axis": "0.99 -0.13 -0.06", "force_constant_eV/Å²": 12.0, "own_wavenumber_cm⁻¹": 545, "quartiles_cm⁻¹": [400, 570, 630]}]}], "bonds_by_method_Å": {"mean from B#1 to N#2 and N#3": {"r²SCAN": 1.457, "HSE06": 1.456, "PBEsol": 1.461, "RPBE": 1.458}}, "host_crystal": {"primitive_cell_Å": ["3.1839 0.0000 0.0000", "-1.5920 2.7574 0.0000", "0.0000 0.0000 5.1846"], "supercell_matrices": {"72 sites": [[-2, 1, 1], [2, -1, 1], [3, 3, 1]]}}, "run_times": ["r²SCAN relaxation, force constants and local modes, in VASP, in the small cell (72 atoms): 9,499 s on 16 vCPUs (AMD EPYC).", "HSE06 relaxation and displacements, in VASP, in the small cell (72 atoms): 3,486 s on 32 vCPUs (AMD EPYC).", "PBEsol relaxation and displacements, in VASP, in the small cell (72 atoms): 531 s on 16 vCPUs (AMD EPYC).", "RPBE relaxation and displacements, in VASP, in the small cell (72 atoms): 766 s on 16 vCPUs (AMD EPYC).", "r²SCAN single point at another spin, in VASP, in the small cell (72 atoms): 265 s on 16 vCPUs (Intel Xeon)."]}